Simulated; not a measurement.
{"material": "a (111) superlattice of perovskite BaTiO₃ and BaZrO₃, with 3 and 1 planes of cations in turn, stress-free", "wanted": "its energy against competing phases", "series": ["a (111) superlattice of perovskite BaTiO₃ and another oxide, with 3 and 1 planes of cations in turn, stress-free: that oxide changes", "a (hkl) superlattice of perovskite BaTiO₃ and BaZrO₃, with 3 and 1 planes of cations in turn, stress-free: the layers' plane changes", "a (111) superlattice of perovskite BaTiO₃ and BaZrO₃, stress-free: the number of planes of each changes"], "method": "Plane-wave PAW DFT in VASP 6.6.1 (a patched build, r10 and r13), at 0 K and without spin, in a neutral periodic cell, Ba₈Ti₆Zr₂O₂₄. It has a cutoff of 600 eV, mostly the GW potentials, a correction for Pulay stress, and 8 k-points, moved a quarter of a step off Γ. The learned potential PET-MAD searched for distortions from 34 shaken starts, and PBEsol relaxed its lowest minimum. Each functional relaxed the atoms and the lattice itself, and went on downhill wherever a vibration at Γ was unstable, alone or with a strain, whose stiffness was taken from the learned potential. So only distortions with this cell's period were tried. Each other phase has its own search and relaxations, in a cell and on a k-mesh of its own. HSE06's energies are for the r²SCAN+rVV10 structures, as PBEsol's on a fine k-mesh plus the hybrid's change from it on a coarse one.", "definitions": "A formula unit is that of the undoped host, BaTiO₃, with its share of any added or missing atoms. Energies have no zero-point or thermal part, and no surfaces. A cell's framework is the bonds of the cations on Ti's sites, up to 1.3 times each one's mean length. The cell counts as its phase while it keeps most of the ideal framework's bonds, gains few others, and keeps roughly its shape, so it may be tilted, distorted, or rebuilt around a dopant. Coordinations are Hoppe's effective ones. Other compounds of these elements, which weren't tried, may lie lower.", "known_errors": ["These energies have no check against measurements for such oxides.", "No superlattice has a check against measurements.", "In four cases, finer k-meshes moved these energies by up to 1.5 meV per formula unit (6% of that difference), and HSE06's by up to 4 meV (1% of that one).", "The learned potential slightly favours polar forms. Of the first 135 cells that were searched again from another seed, two ended lower, by 1 and 4 meV per formula unit. "], "a_formula_unit_could_split_into": {"perovskite BaTiO₃": 0.75, "perovskite BaZrO₃": 0.25}, "its energy over the compounds into which it could split, in meV per formula unit": {"r²SCAN+rVV10": 17.4, "PBEsol": 17.5, "LDA": 12.1, "HSE06": 24.1, "methods_agree_on_the_sign": "yes"}, "each_phase_in_r²SCAN+rVV10": {"perovskite": {"space_group": "Cm", "a_b_c_A": [4.037, 4.056, 4.04], "volume_per_formula_unit_A3": 66.17, "mean_bond_A_and_coordination": {"Ba": [2.857, 11.9], "Ti": [1.97, 5.5], "Zr": [2.092, 5.9]}, "framework's_bonds": {"ideal": 48, "lost": 0, "new": 0}, "largest_shift_from_an_ideal_site_A": 0.14, "HSE06_gap_eV": 3.74}, "perovskite BaTiO₃": {"space_group": "R3m", "a_b_c_A": [4.005, 4.005, 4.007], "volume_per_formula_unit_A3": 64.27, "mean_bond_A_and_coordination": {"Ba": [2.829, 11.9], "Ti": [1.952, 5.1]}, "framework's_bonds": {"ideal": 24, "lost": 0, "new": 0}, "largest_shift_from_an_ideal_site_A": 0.19, "HSE06_gap_eV": 3.87}, "perovskite BaZrO₃": {"space_group": "I4/mcm", "a_b_c_A": [4.192, 4.197, 4.192], "volume_per_formula_unit_A3": 73.77, "mean_bond_A_and_coordination": {"Ba": [2.96, 11.9], "Zr": [2.098, 6.0]}, "framework's_bonds": {"ideal": 24, "lost": 0, "new": 0}, "largest_shift_from_an_ideal_site_A": 0.1, "HSE06_gap_eV": 4.75}}, "run_times": ["a search with the learned potential PET-MAD, 3 runs (20 to 40 atoms): 70 to 153 s each on 16 vCPUs (AMD EPYC, Intel Xeon).", "PBEsol relaxation in VASP, 2 runs (40 atoms): 376 to 431 s each on 32 vCPUs (Intel Xeon).", "PBEsol forces on displaced atoms in VASP, 7 runs (40 atoms): 1,485 to 2,438 s each on 32 vCPUs (AMD EPYC, Intel Xeon).", "r²SCAN+rVV10 relaxation in VASP (40 atoms): 1,266 s on 32 vCPUs (Intel Xeon).", "PBEsol permittivity and Born charges by perturbation theory in VASP, 2 runs (40 atoms): 2,742 to 2,762 s each on 32 vCPUs (AMD EPYC).", "r²SCAN+rVV10 forces on displaced atoms in VASP, 5 runs (40 atoms): 1,172 to 2,285 s each on 32 vCPUs (AMD EPYC).", "LDA relaxation in VASP, 2 runs (40 atoms): 527 to 1,232 s each on 32 vCPUs (AMD EPYC, Intel Xeon).", "LDA forces on displaced atoms in VASP, 5 runs (40 atoms): 340 to 3,680 s each on 32 vCPUs (AMD EPYC).", "r²SCAN+rVV10 relaxation under constant forces in VASP, 6 runs (40 atoms): 1,150 to 3,614 s each on 32 vCPUs (AMD EPYC, Intel Xeon).", "r²SCAN+rVV10 levels on a fine mesh in VASP (40 atoms): 978 s on 32 vCPUs (AMD EPYC).", "PBEsol relaxation under constant forces in VASP, 2 runs (40 atoms): 565 to 878 s each on 32 vCPUs (AMD EPYC, Intel Xeon).", "PBEsol levels on a fine mesh in VASP, 2 runs (40 atoms): 354 to 639 s each on 32 vCPUs (AMD EPYC, Intel Xeon).", "LDA permittivity and Born charges by perturbation theory in VASP (40 atoms): 2,119 s on 32 vCPUs (AMD EPYC).", "LDA relaxation under constant forces in VASP, 3 runs (40 atoms): 311 to 1,314 s each on 32 vCPUs (AMD EPYC, Intel Xeon).", "LDA levels on a fine mesh in VASP (40 atoms): 435 s on 32 vCPUs (AMD EPYC).", "HSE06 single point in VASP, 3 runs (20 to 40 atoms): 317 to 1,812 s each on 32 vCPUs (AMD EPYC).", "dielectric-dependent hybrid single point in VASP (40 atoms): 1,425 s on 32 vCPUs (AMD EPYC).", "PBEsol relaxation in VASP, 8 runs (20 atoms): 161 to 1,376 s each on 16 vCPUs (AMD EPYC, Intel Xeon).", "PBEsol forces on displaced atoms in VASP, 3 runs (20 atoms): 767 to 1,087 s each on 16 vCPUs (AMD EPYC).", "r²SCAN+rVV10 relaxation in VASP, 3 runs (20 atoms): 628 to 1,271 s each on 16 vCPUs (AMD EPYC, Intel Xeon).", "PBEsol permittivity and Born charges by perturbation theory in VASP, 2 runs (20 atoms): 784 to 1,120 s each on 16 vCPUs (AMD EPYC, Intel Xeon).", "r²SCAN+rVV10 forces on displaced atoms in VASP, 4 runs (20 atoms): 716 to 1,099 s each on 16 vCPUs (AMD EPYC).", "LDA relaxation in VASP, 2 runs (20 atoms): 174 to 296 s each on 16 vCPUs (AMD EPYC, Intel Xeon).", "LDA forces on displaced atoms in VASP, 2 runs (20 atoms): 508 to 547 s each on 16 vCPUs (AMD EPYC).", "PBEsol levels on a fine mesh in VASP, 2 runs (20 atoms): 147 to 291 s each on 16 vCPUs (AMD EPYC, Intel Xeon)."]}